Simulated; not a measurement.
{"title": "Electromigration barriers: the Al vacancy in Al3Ni", "crystal": {"formula": "Al3Ni", "structure": "space group Pnma", "space group": "Pnma (62)", "r²SCAN conventional cell's edges in Å, and its angles": [6.584, 7.307, 4.767, 90.0, 90.0, 90.0]}, "method": "Plane-wave PAW DFT in our DFT code, in a periodic cell of 128 sites, at the perfect crystal's lattice at 0 K, with no spin–orbit coupling or zero-point energy. The learned potential PET-MAD proposed the starting structures, and gives none of the values. Structures and vibrations are r²SCAN's, without spin, with 0.25 eV of Gaussian smearing and k-points about 0.24 Å⁻¹ apart. Energies are single points on an interpolated mesh that is three times as fine, extrapolated from 0.15 eV of smearing to none, each with a search for lower electronic and magnetic states at 0.33 Å⁻¹. PBEsol and RPBE take those structures, scaled to their own volumes of the crystal. The smooth cutoff's middle is 480 eV in r²SCAN and 360 eV in the others. Each energy is corrected to zero pressure, by r²SCAN's stress and bulk modulus. The vibrations of form 2 and the saddle of hop 4 were run separately, in 31 minutes on an H100, and aren't among its listed runs.", "lab_check": "This method missed its lab check. The main method differed from the measured values of 12 energies of vacancies' formation and migration by 12% on average; 5 elements' activation energies of self-diffusion by 3% on average; 5 elements' diffusion coefficients at high temperatures by a factor of 6.9 on average (all too low); 7 tracers' activation energies in compounds by 27% on average (5 too high); and 4 tracers' diffusion coefficients in compounds by a factor of 110 on average (all too low). Those are in Al, Co, Cu, Mo, MoSi2, Ni2Si, Ni3Al, NiAl, TiAl and W, and we found no firm value for Ru, Rh or Ir. Only the compounds' tracers were outside our limits. Compounds were taken as exactly stoichiometric, though a slight excess of one element can move their energies by more than these misses.", "our_tests": "In r²SCAN, in five or six crystals of high symmetry, cells of over twice the size moved 24 single defects' formation energies by 2% on average (0.13 eV at most), and 10 vacancies' barriers by 2% (0.08 eV). One of those cells' 9 searches for an interstitial missed its lowest form, by 0.2 eV. Denser k-points moved such energies by under 1% on average, and prefactors by up to threefold. A second search, on another potential, repeated 20 of 20 defects' barriers, and VASP's single points differed on 13 by under 1% on average (0.04 eV at most). A search can still miss a lower form or route. ", "about": "As this defect travels it carries 1 Al atom the other way. A migration barrier is the highest saddle of the lowest route found on which the defect advances without end, over the lowest form that has the same atoms, which needn't lie on that route. How much it carries depends on its number too, so the activation energy adds its formation energy, with atoms taken from or given to the bulk. That is an effective energy at 300 °C, with the chemical potentials that the bulk's single defects set at the exact composition. Rates are from classical harmonic transition-state theory, with the forms in equilibrium with each other, and are poor for barriers under about 0.15 eV. All methods use r²SCAN's vibrations of all the free atoms, in which any mode under 1.0 THz counts as that, but for a saddle's unstable one. Diffusion is that of a walk on the listed hops. A hop with no prefactor of its own takes that of r²SCAN's limiting one, and a form with no vibrations of its own takes the entropy of r²SCAN's lowest. The walk's count of parallel paths can be threefold off. The temperatures stand for a working chip, an accelerated test and the hottest step in making its wiring, at zero pressure. The current's force isn't calculated here. Lengths are in Å, volumes in Å³, charges in e and moments in μB. Bader charges are rough, and are left out where the program found their basins unstable.", "search": {"about": "The potential tried hops of near atoms of either element into an empty site, and of two in a chain where one alone fell back. The defect had to stay within about 5 Å across, with at most three further misplaced atoms or empty sites. It sought no saddle over 7 eV. r²SCAN screened the likely hops by single points, and refined the lowest routes by climbing-image elastic bands.", "on the potential": {"forms": 56, "elastic bands": 104}, "in r²SCAN": {"single points": 18, "relaxations": 2, "elastic bands": 4}}, "effective formation energy of its lowest form, eV": {"r²SCAN": 1.5, "PBEsol": 1.59, "RPBE": 1.35, "spread": "0.24 eV, or 16% of their mean size"}, "supercell": [[-13.1669, 0.0, 0.0], [-6.5835, -7.3073, -9.5349], [6.5835, -7.3073, 9.5349]], "perfect crystal, in r²SCAN": {"Al": {"mean Bader charge": 1.48, "mean Bader volume": 8.9}, "Ni": {"mean Bader charge": -4.43, "mean Bader volume": 30.5}}, "forms, with energies over each method's lowest": [{"form": 1, "energy, eV": {"r²SCAN": 0.0, "PBEsol": 0.0, "RPBE": 0.0}, "in r²SCAN": {"parts": [{"part": "Al vacancy", "site's multiplicity and symmetry": "4, .m.", "neighbours": {"Ni": "2 at 2.56, 1 at 2.83", "Al": "2 at 2.63, 2 at 2.78, 2 at 2.85, 2 at 3.08"}, "neighbours in the perfect cell": {"Ni": "1 at 2.43, 1 at 2.47, 1 at 2.68", "Al": "2 at 2.78, 2 at 2.84, 2 at 2.87, 2 at 3.08"}, "neighbours' mean Bader charges": {"Ni": -4.14, "Al": 1.52}}], "structure": {"elements, in order": "Al95Ni32", "positions": [[-12.0464, -4.0987, -3.0016], [-12.0467, -6.8623, -3.0016], [-10.9853, -3.2609, -0.6267], [-8.7553, -4.0729, -4.1224], [-1.1185, -7.7203, 7.7934], [-8.7554, -6.8881, -4.1224], [-7.6968, -3.2416, -1.7446], [-4.4108, -7.7322, 8.8925], [-9.8107, -5.4806, -1.9564], [-0.0568, -9.1351, 5.1836], [-3.356, -9.153, 6.7611], [-6.5113, -5.4804, -0.4034], [-5.4473, -4.0682, -3.0184], [-5.4474, -6.8927, -3.0182], [-4.3975, -3.2519, -0.6323], [-15.3615, -4.0592, -4.1643], [-7.7162, -7.7341, 7.7845], [-15.3613, -6.9016, -4.1642], [-14.2878, -3.2832, -1.7706], [2.1873, -7.727, 8.9001], [-3.1909, -5.4804, -1.9675], [-6.655, -9.1386, 5.1685], [3.2283, -9.1377, 6.7433], [-6.5274, -5.4805, 4.3762], [-5.4669, -4.0625, 1.7428], [-5.4668, -6.8984, 1.7428], [-4.4211, -3.24, 4.1384], [-2.1128, -4.111, 0.6481], [-7.7009, -7.7248, -6.5054], [-2.1129, -6.85, 0.6485], [-1.1153, -3.2335, 3.0495], [-10.9981, -7.7213, -5.3916], [-3.2707, -5.4802, 2.7989], [-0.0443, -1.8369, 0.3841], [-3.3515, -1.8384, 1.9879], [-13.1159, -12.7879, -0.4052], [-12.0511, -11.3684, -3.0146], [-5.4673, -6.9, 6.5202], [-10.9944, -10.5363, -0.6424], [-8.7572, -11.3786, -4.1234], [-7.697, -7.7193, -1.7446], [-2.1737, -6.8895, 5.4115], [-7.7018, -10.5479, -1.7415], [-10.9853, -7.7002, -0.6268], [-9.821, -12.7877, -1.9842], [-6.6404, -9.1331, -4.3512], [-9.9397, -9.1154, -2.7738], [-13.118, -5.4803, -5.1731], [-5.4534, -11.3741, 1.7491], [-12.0369, -6.8939, -7.7857], [-4.4146, -10.5468, 4.1433], [-2.1561, -11.3598, 0.6411], [-1.1151, -7.7276, 3.0496], [-8.7396, -6.9084, -8.8939], [-1.1173, -10.5436, 3.0296], [-4.421, -7.7207, 4.1383], [-9.8062, -5.4804, -6.7596], [-0.0441, -9.124, 0.3842], [-3.3513, -9.1227, 1.988], [0.065, -5.4804, 4.4102], [1.0058, -4.1159, 1.6349], [1.0059, -6.8451, 1.6348], [2.1371, -3.271, 4.0816], [-8.716, -4.0549, 0.6399], [-14.2969, -7.7274, -6.5299], [-8.7162, -6.9061, 0.6399], [-7.7003, -3.2424, 3.0316], [-4.4325, -7.7292, -5.4125], [-9.8516, -5.4805, 2.7542], [-6.6304, -1.8294, 0.4023], [-9.9419, -1.8398, 1.9727], [-6.5171, -12.7877, -0.3945], [-5.4509, -11.367, -3.0214], [1.1324, -6.9011, 6.5135], [-4.396, -10.5411, -0.6349], [-15.3548, -11.3755, -4.1302], [-14.2878, -7.677, -1.7704], [-8.7714, -6.8928, 5.4045], [-14.2999, -10.5342, -1.7502], [-4.3975, -7.7089, -0.6322], [-3.2322, -12.7878, -1.9796], [-13.2386, -9.1297, -4.3662], [-3.3548, -9.1301, -2.7914], [-6.5282, -5.4806, -5.1657], [1.1208, -11.3662, 1.7373], [-5.4627, -6.9022, -7.7975], [2.151, -10.5393, 4.1223], [-8.755, -11.3747, 0.6332], [-7.7003, -7.7186, 3.0315], [-15.3384, -6.8936, -8.9017], [-7.7134, -10.5407, 3.0049], [2.1371, -7.69, 4.0817], [-16.4004, -5.4807, -6.7578], [-6.6305, -9.1316, 0.4023], [-9.9418, -9.1212, 1.9726], [-7.435, -5.4804, -2.6514], [-10.7313, -5.4804, -4.524], [-12.3161, -1.842, -2.116], [-9.0089, -1.8251, -0.2697], [-14.0597, -5.4799, -2.768], [-4.1597, -5.4806, -4.5132], [-5.7189, -1.8271, -2.1013], [-2.4139, -1.8633, -0.2628], [-0.9243, -5.4805, 2.2512], [-4.1444, -5.4803, 0.2786], [-12.3078, -9.1282, -6.8723], [-9.0178, -9.132, -5.0208], [-0.8564, -5.4804, 6.8932], [-4.1593, -5.4803, 5.0576], [-12.3165, -9.1194, -2.1158], [-9.009, -9.1361, -0.2699], [-0.8526, -12.7878, 2.1108], [-4.1371, -12.7877, 0.275], [-5.7242, -9.1399, 2.6624], [-2.4342, -9.136, 4.5141], [-7.4417, -5.4805, 2.1257], [-10.6508, -5.4805, 0.3195], [-5.7274, -9.1422, -6.8942], [-15.6158, -9.1442, -5.0498], [-7.4474, -5.4807, 6.8819], [2.4336, -5.4805, 5.0349], [-5.7188, -9.1337, -2.1013], [-2.4137, -9.0974, -0.2627], [-7.4401, -12.7877, 2.1025], [-10.7397, -12.7879, 0.2662], [0.8563, -9.1264, 2.6408], [-9.0323, -9.1241, 4.4851]]}}}, {"form": 2, "energy, eV": {"r²SCAN": 0.11, "PBEsol": 0.01, "RPBE": 0.06}, "in r²SCAN": {"parts": [{"part": "Al vacancy", "site's multiplicity and symmetry": "8, 1"}], "its vibrations' entropy over form 1's, with thermal expansion, in k": 0.8, "its share of these defects at 300 °C": 0.34}}], "hops, with energies likewise": [{"hop": 1, "from form": 2, "to form": 2, "moves": ["Al goes 2.4 Å, from Al's site to Al's site"], "saddle, eV": {"r²SCAN": 0.47, "PBEsol": 0.34, "RPBE": 0.36}, "r²SCAN Vineyard prefactor from form 1, THz": 32.0}, {"hop": 2, "from form": 2, "to form": 1, "moves": ["Al goes 2.46 Å, from Al's site to Al's site"], "saddle, eV": {"r²SCAN": 0.57, "PBEsol": 0.52, "RPBE": 0.51}, "r²SCAN Vineyard prefactor from form 1, THz": 5.4}, {"hop": 3, "from form": 1, "to form": 2, "moves": ["Al goes 2.71 Å along about ⟨-211⟩, from Al's site to Al's site"], "saddle, eV": {"r²SCAN": 0.64, "PBEsol": 0.56, "RPBE": 0.52}, "r²SCAN Vineyard prefactor from form 1, THz": 12.0}, {"hop": 4, "from form": 1, "to form": 2, "moves": ["Al goes 2.81 Å along about ⟨1-22⟩, from Al's site to Al's site"], "saddle, eV": {"r²SCAN": 0.77, "PBEsol": 0.69, "RPBE": 0.65}, "r²SCAN Vineyard prefactor from form 1, THz": 12.0}], "directions": {"along a": {"the hops in one period of r²SCAN's route, each in some orientation and sense": [3, 2, 3, 2], "limiting hop": {"r²SCAN": 3, "PBEsol": 3, "RPBE": 3}, "migration barrier, eV": {"r²SCAN": 0.64, "PBEsol": 0.56, "RPBE": 0.52, "spread": "0.12 eV, or 20% of their mean size"}, "activation energy, with its formation, eV": {"r²SCAN": 2.14, "PBEsol": 2.15, "RPBE": 1.88, "spread": "0.27 eV, or 13% of their mean size"}, "r²SCAN migration volume": -0.4, "rates": {"r²SCAN unstable mode, i THz": 3.1, "r²SCAN Vineyard prefactor from form 1, in the fixed cell, THz": 12.0, "prefactor with thermal expansion, as used, THz": 10.0, "log10 of the passages over one such saddle each way, per second, over the number of defects in the lowest form": {"100 °C": {"r²SCAN": 4.4, "PBEsol": 5.5, "RPBE": 5.9, "spread": 1.5}, "300 °C": {"r²SCAN": 7.4, "PBEsol": 8.1, "RPBE": 8.4, "spread": 1.0}, "400 °C": {"r²SCAN": 8.2, "PBEsol": 8.8, "RPBE": 9.1, "spread": 0.9}}}, "log10 of the defect's own diffusion coefficient at 300 °C, in cm²/s": {"r²SCAN": -7.5, "PBEsol": -7.4, "RPBE": -6.9}, "limiting saddle, in r²SCAN": {"moving atoms": [{"element": "Al", "off the straight line": 0.25, "neighbours": {"Ni": "1 at 2.38, 1 at 2.55", "Al": "1 at 2.56, 1 at 2.61, 1 at 2.89, 1 at 2.97"}, "Bader charge": 0.97, "Bader volume": 13.5}], "structure": {"elements, in order": "Al95Ni32", "positions": [[-12.0533, -4.0853, -2.9734], [-12.0868, -6.8533, -2.9901], [-10.9766, -3.2523, -0.6263], [-8.7589, -4.0803, -4.1157], [-1.1135, -7.7153, 7.7973], [-8.7541, -6.9002, -4.1343], [-7.6994, -3.2463, -1.7396], [-4.4094, -7.7294, 8.8943], [-9.8165, -5.488, -1.9642], [-0.0462, -9.1556, 5.2024], [-3.3372, -9.1411, 6.7649], [-6.5037, -5.4853, -0.4032], [-5.4468, -4.0676, -2.9945], [-5.4766, -6.9139, -3.0388], [-4.2633, -3.2608, -0.6058], [-15.3538, -4.0764, -4.1553], [-7.6815, -7.6735, 7.8035], [-15.3206, -6.8954, -4.0929], [-14.3389, -3.0864, -1.8977], [2.1712, -7.7151, 8.905], [-3.2725, -5.5047, -1.9859], [-6.6371, -9.1103, 5.1567], [3.1998, -9.0839, 6.7331], [-6.5148, -5.4735, 4.3619], [-5.4658, -4.0491, 1.7203], [-5.4431, -6.8925, 1.7485], [-4.4374, -3.2278, 4.1265], [-1.0715, -4.8926, -0.092], [-7.7065, -7.7421, -6.5275], [-2.2916, -7.0062, 0.8206], [-1.182, -3.255, 2.8872], [-11.0035, -7.7162, -5.399], [-3.2329, -5.3271, 2.7433], [-0.0656, -1.9204, 0.3684], [-3.4081, -1.8537, 1.9211], [-13.0977, -12.7555, -0.4055], [-12.0422, -11.3541, -3.025], [-5.4466, -6.8766, 6.5057], [-10.9955, -10.5398, -0.6412], [-8.7459, -11.3733, -4.1583], [-7.7091, -7.7305, -1.7526], [-2.1678, -6.8868, 5.4076], [-7.7083, -10.5521, -1.7456], [-10.9833, -7.7093, -0.6286], [-9.81, -12.7679, -1.9913], [-6.6543, -9.1909, -4.4071], [-9.9467, -9.1274, -2.794], [-13.1167, -5.4641, -5.1536], [-5.4557, -11.3701, 1.7525], [-12.0508, -6.8877, -7.787], [-4.4295, -10.5471, 4.1751], [-2.1609, -11.3778, 0.6458], [-1.0818, -7.7564, 3.0813], [-8.7454, -6.8774, -8.9009], [-1.1033, -10.5644, 3.0441], [-4.3862, -7.7042, 4.1163], [-9.8111, -5.4787, -6.7443], [-0.0511, -9.1666, 0.4065], [-3.3439, -9.2214, 2.0271], [0.0792, -5.4742, 4.3756], [1.0678, -4.1244, 1.6856], [1.0575, -6.8847, 1.6589], [2.168, -3.2589, 4.0903], [-8.7212, -4.0524, 0.645], [-14.3032, -7.7042, -6.496], [-8.7155, -6.9056, 0.6341], [-7.7013, -3.2326, 3.0314], [-4.4159, -7.7365, -5.4105], [-9.8323, -5.4953, 2.7631], [-6.6159, -1.842, 0.39], [-9.9369, -1.8208, 1.9768], [-6.5211, -12.7826, -0.4034], [-5.455, -11.3736, -3.0323], [1.124, -6.8999, 6.507], [-4.4158, -10.5485, -0.6457], [-15.3421, -11.3677, -4.1291], [-14.2929, -7.6297, -1.6343], [-8.748, -6.8823, 5.3971], [-14.2948, -10.523, -1.7532], [-4.4294, -7.723, -0.6539], [-3.23, -12.789, -1.9878], [-13.2374, -9.1169, -4.3543], [-3.3444, -9.1156, -2.7754], [-6.5237, -5.4799, -5.1572], [1.1365, -11.3864, 1.7521], [-5.4633, -6.9164, -7.8017], [2.1628, -10.552, 4.1342], [-8.7553, -11.3741, 0.6483], [-7.6968, -7.7161, 3.0223], [-15.3284, -6.8925, -8.8951], [-7.7036, -10.5435, 3.0284], [2.1498, -7.7015, 4.098], [-16.3986, -5.5022, -6.746], [-6.6361, -9.1272, 0.406], [-9.9296, -9.1194, 1.9851], [-7.439, -5.4866, -2.649], [-10.7424, -5.4828, -4.4997], [-12.2861, -1.8056, -2.1395], [-9.0034, -1.8217, -0.2663], [-14.0763, -5.4153, -2.5799], [-4.1533, -5.4908, -4.4934], [-5.7139, -1.8347, -2.0793], [-2.4104, -1.7767, -0.284], [-0.8978, -5.5346, 2.198], [-4.1406, -5.5022, 0.2789], [-12.3297, -9.1124, -6.8709], [-9.0246, -9.1418, -5.0612], [-0.8556, -5.4778, 6.8767], [-4.145, -5.4731, 5.0332], [-12.3228, -9.1031, -2.1026], [-9.0092, -9.1406, -0.264], [-0.8485, -12.8038, 2.1223], [-4.1488, -12.7832, 0.2694], [-5.7176, -9.1352, 2.6701], [-2.4258, -9.1462, 4.5244], [-7.434, -5.4764, 2.1147], [-10.6537, -5.4871, 0.3102], [-5.7341, -9.1576, -6.9017], [-15.6062, -9.133, -5.0273], [-7.4354, -5.4602, 6.877], [2.4431, -5.479, 5.0345], [-5.733, -9.1449, -2.1336], [-2.4372, -9.1399, -0.2557], [-7.4399, -12.7818, 2.1172], [-10.7321, -12.7923, 0.2633], [0.8717, -9.1503, 2.651], [-9.0225, -9.1242, 4.4958]]}}}, "along b": {"the hops in one period of r²SCAN's route, each in some orientation and sense": [2, 2, 1, 2, 2, 1], "limiting hop": {"r²SCAN": 2, "PBEsol": 2, "RPBE": 2}, "migration barrier, eV": {"r²SCAN": 0.57, "PBEsol": 0.52, "RPBE": 0.51, "spread": "0.06 eV, or 12% of their mean size"}, "activation energy, with its formation, eV": {"r²SCAN": 2.07, "PBEsol": 2.11, "RPBE": 1.86, "spread": "0.25 eV, or 12% of their mean size"}, "r²SCAN migration volume": 1.5, "rates": {"r²SCAN unstable mode, i THz": 2.9, "r²SCAN Vineyard prefactor from form 1, in the fixed cell, THz": 5.4, "prefactor with thermal expansion, as used, THz": 9.3, "log10 of the passages over one such saddle each way, per second, over the number of defects in the lowest form": {"100 °C": {"r²SCAN": 5.3, "PBEsol": 5.9, "RPBE": 6.1, "spread": 0.8}, "300 °C": {"r²SCAN": 8.0, "PBEsol": 8.4, "RPBE": 8.5, "spread": 0.5}, "400 °C": {"r²SCAN": 8.7, "PBEsol": 9.1, "RPBE": 9.2, "spread": 0.5}}}, "log10 of the defect's own diffusion coefficient at 300 °C, in cm²/s": {"r²SCAN": -7.3, "PBEsol": -7.3, "RPBE": -6.8}, "limiting saddle, in r²SCAN": {"moving atoms": [{"element": "Al", "off the straight line": 0.24, "neighbours": {"Ni": "1 at 2.33, 1 at 2.37", "Al": "1 at 2.60, 1 at 2.63, 1 at 2.67, 1 at 2.79, 1 at 2.97, 1 at 3.03"}, "Bader charge": 1.1, "Bader volume": 12.3}], "structure": {"elements, in order": "Al95Ni32", "positions": [[-13.097, -5.5101, -0.3898], [-12.0916, -6.8589, -3.0509], [-11.0584, -3.2811, -0.7564], [-8.711, -4.0718, -4.1269], [-1.1276, -7.7316, 7.7778], [-8.7122, -6.9169, -4.1254], [-7.6903, -3.2434, -1.7325], [-4.3996, -7.7139, 8.8967], [-9.8546, -5.4618, -2.0525], [-0.0513, -9.1287, 5.1773], [-3.3641, -9.1701, 6.7468], [-6.5286, -5.4824, -0.3869], [-5.4669, -4.0619, -3.0275], [-5.4785, -6.9131, -3.0317], [-4.4169, -3.2467, -0.6299], [-15.4277, -4.0682, -4.0496], [-7.7022, -7.7139, 7.7841], [-15.3266, -6.8605, -4.1359], [-14.1255, -3.2588, -1.7753], [2.1748, -7.7227, 8.9122], [-3.3147, -5.519, -1.9533], [-6.6436, -9.1412, 5.2049], [3.2592, -9.1335, 6.7818], [-6.5285, -5.48, 4.3645], [-5.4727, -4.0642, 1.7572], [-5.4702, -6.8991, 1.7595], [-4.4037, -3.2311, 4.1239], [-2.1455, -4.0779, 0.5897], [-7.6965, -7.7234, -6.5205], [-2.175, -6.8979, 0.6317], [-1.116, -3.2481, 3.003], [-10.9791, -7.7147, -5.3954], [-3.2232, -5.4674, 2.7684], [-0.0434, -1.8122, 0.3859], [-3.3516, -1.8223, 1.9717], [-13.1035, -12.7835, -0.3992], [-12.0396, -11.3651, -3.0311], [-5.4501, -6.8671, 6.5178], [-10.9945, -10.5385, -0.6398], [-8.7406, -11.3785, -4.139], [-7.7063, -7.7171, -1.7265], [-2.1676, -6.8899, 5.4036], [-7.7174, -10.5507, -1.7437], [-11.0038, -7.7157, -0.6651], [-9.8006, -12.7687, -1.9811], [-6.6328, -9.142, -4.3725], [-9.9325, -9.1346, -2.7969], [-12.8083, -4.587, -4.1596], [-5.4612, -11.3991, 1.7772], [-12.044, -6.8709, -7.7631], [-4.3559, -10.5473, 4.161], [-2.174, -11.3771, 0.6469], [-1.1151, -7.7169, 3.0215], [-8.7482, -6.8962, -8.9011], [-1.1105, -10.5471, 3.0238], [-4.4121, -7.7308, 4.14], [-9.7969, -5.4977, -6.7392], [-0.0624, -9.1324, 0.406], [-3.3528, -9.1461, 1.993], [0.0697, -5.4819, 4.3576], [1.1406, -4.0573, 1.7164], [1.139, -6.8949, 1.7351], [2.1787, -3.2398, 4.1158], [-8.7877, -4.068, 0.6276], [-14.2894, -7.697, -6.5312], [-8.7696, -6.8874, 0.6468], [-7.7234, -3.2282, 3.01], [-4.4127, -7.7259, -5.4076], [-9.8202, -5.4704, 2.7876], [-6.6412, -1.8202, 0.4007], [-9.9457, -1.8238, 1.9621], [-6.527, -12.7857, -0.3931], [-5.4624, -11.3731, -3.0259], [1.132, -6.8929, 6.5193], [-4.4263, -10.5538, -0.6226], [-15.3306, -11.3642, -4.1319], [-14.2999, -7.7637, -1.7449], [-8.7547, -6.8936, 5.4064], [-14.2881, -10.5461, -1.7407], [-4.437, -7.729, -0.6255], [-3.2262, -12.7843, -1.985], [-13.2117, -9.1303, -4.3787], [-3.3748, -9.1428, -2.7825], [-6.5226, -5.4867, -5.1773], [1.1338, -11.3731, 1.7426], [-5.4418, -6.887, -7.7887], [2.1525, -10.5483, 4.1249], [-8.7504, -11.3576, 0.6543], [-7.7013, -7.7466, 3.0343], [-15.3411, -6.8903, -8.9176], [-7.6687, -10.6247, 3.1115], [2.1669, -7.7128, 4.1269], [-16.3678, -5.4852, -6.734], [-6.6517, -9.1433, 0.4127], [-9.9191, -9.1419, 2.003], [-7.4319, -5.4839, -2.638], [-10.6516, -5.5051, -4.4912], [-12.2904, -1.7534, -2.1119], [-9.0158, -1.8319, -0.2721], [-14.1615, -5.5376, -2.5215], [-4.17, -5.4879, -4.5053], [-5.7145, -1.8214, -2.1043], [-2.4142, -1.84, -0.2846], [-0.848, -5.4815, 2.1], [-4.1595, -5.4831, 0.3031], [-12.3124, -9.1236, -6.878], [-9.0, -9.1468, -5.0458], [-0.8535, -5.4857, 6.8791], [-4.146, -5.4791, 5.0247], [-12.3043, -9.1321, -2.1241], [-9.0194, -9.1274, -0.256], [-0.8474, -12.7893, 2.1048], [-4.1459, -12.7907, 0.2594], [-5.7168, -9.1421, 2.6551], [-2.4174, -9.1285, 4.5089], [-7.4534, -5.4809, 2.1198], [-10.7378, -5.4758, 0.2203], [-5.7231, -9.1361, -6.8919], [-15.5882, -9.1092, -5.0277], [-7.4382, -5.47, 6.8781], [2.4378, -5.4748, 5.0407], [-5.7384, -9.1479, -2.1068], [-2.4448, -9.1418, -0.258], [-7.4597, -12.7928, 2.0586], [-10.7268, -12.7767, 0.2635], [0.8612, -9.131, 2.6489], [-9.0334, -9.1384, 4.5066]]}}}, "along c": {"the hops in one period of r²SCAN's route, each in some orientation and sense": [1, 1], "limiting hop": {"r²SCAN": 1, "PBEsol": 1, "RPBE": 1}, "migration barrier, eV": {"r²SCAN": 0.47, "PBEsol": 0.34, "RPBE": 0.36, "spread": "0.13 eV, or 34% of their mean size"}, "form 1 isn't on this route, whose barrier from its own lowest form is, in eV": {"r²SCAN": 0.36, "PBEsol": 0.33, "RPBE": 0.3}, "activation energy, with its formation, eV": {"r²SCAN": 1.98, "PBEsol": 1.93, "RPBE": 1.71, "spread": "0.26 eV, or 14% of their mean size"}, "r²SCAN migration volume": -2.6, "rates": {"r²SCAN unstable mode, i THz": 2.7, "r²SCAN Vineyard prefactor from form 1, in the fixed cell, THz": 32.0, "prefactor with thermal expansion, as used, THz": 13.0, "log10 of the passages over one such saddle each way, per second, over the number of defects in the lowest form": {"100 °C": {"r²SCAN": 6.7, "PBEsol": 8.5, "RPBE": 8.3, "spread": 1.8}, "300 °C": {"r²SCAN": 8.9, "PBEsol": 10.1, "RPBE": 9.9, "spread": 1.2}, "400 °C": {"r²SCAN": 9.6, "PBEsol": 10.6, "RPBE": 10.4, "spread": 1.0}}}, "log10 of the defect's own diffusion coefficient at 300 °C, in cm²/s": {"r²SCAN": -6.2, "PBEsol": -5.5, "RPBE": -5.4}, "limiting saddle, in r²SCAN": {"moving atoms": [{"element": "Al", "off the straight line": 0.33, "neighbours": {"Ni": "1 at 2.33, 1 at 2.48", "Al": "1 at 2.64, 1 at 2.66, 1 at 2.73, 1 at 2.83"}, "Bader charge": 1.35, "Bader volume": 11.1}], "structure": {"elements, in order": "Al95Ni32", "positions": [[-13.2308, -5.6123, -0.335], [-12.0463, -6.8427, -2.9861], [-11.6065, -3.8767, -1.5326], [-8.7495, -4.0759, -4.0994], [-1.1081, -7.7098, 7.7824], [-8.7026, -6.9083, -4.1612], [-7.6872, -3.2432, -1.7337], [-4.3724, -7.7431, 8.9071], [-9.6942, -5.6316, -2.0032], [-0.0656, -9.1319, 5.1851], [-3.3718, -9.2114, 6.8224], [-6.5469, -5.4632, -0.3805], [-5.4373, -4.0591, -3.0175], [-5.4356, -6.9055, -3.0393], [-4.4126, -3.2362, -0.6348], [-15.3446, -4.0573, -4.1115], [-7.7273, -7.6898, 7.7893], [-15.3278, -6.8773, -4.1292], [-14.2401, -3.2242, -1.7862], [2.1803, -7.7083, 8.8966], [-3.2241, -5.4836, -1.9678], [-6.6997, -9.1274, 5.2276], [3.2373, -9.1263, 6.7553], [-6.5294, -5.4716, 4.3484], [-5.4662, -4.0602, 1.7485], [-5.4624, -6.8996, 1.7559], [-4.4073, -3.2336, 4.1275], [-2.1753, -4.0564, 0.6273], [-7.6792, -7.7374, -6.5356], [-2.231, -6.9318, 0.6811], [-1.0801, -3.2486, 3.0017], [-10.9911, -7.7229, -5.3812], [-3.2317, -5.4652, 2.7841], [-0.0179, -1.8201, 0.3245], [-3.3445, -1.8253, 1.9826], [-13.1019, -12.7766, -0.4021], [-12.0513, -11.3628, -3.0335], [-5.4622, -6.8444, 6.5383], [-10.9891, -10.5461, -0.6534], [-8.7375, -11.3727, -4.1417], [-7.6742, -7.7265, -1.7357], [-2.1715, -6.8986, 5.4159], [-7.7036, -10.5463, -1.7423], [-11.0123, -7.7798, -0.6209], [-9.8012, -12.7653, -1.9815], [-6.6262, -9.1362, -4.3877], [-9.9313, -9.1048, -2.7969], [-13.0565, -5.3504, -5.0628], [-5.4393, -11.3678, 1.7861], [-12.0257, -6.8792, -7.7656], [-4.4707, -10.5573, 4.2928], [-2.1686, -11.3748, 0.6573], [-1.1232, -7.7287, 3.0363], [-8.7508, -6.8919, -8.8863], [-1.1149, -10.5514, 3.0485], [-4.4183, -7.7301, 4.164], [-9.7962, -5.4755, -6.7084], [-0.086, -9.1379, 0.4105], [-3.3656, -9.1952, 2.0435], [0.0617, -5.4842, 4.3482], [1.1693, -4.0231, 1.5826], [1.1417, -6.8847, 1.7557], [2.1629, -3.2488, 4.0702], [-8.9172, -4.0434, 0.5766], [-14.2711, -7.6953, -6.5019], [-8.777, -6.8789, 0.6237], [-7.7335, -3.232, 2.9741], [-4.4103, -7.7197, -5.4303], [-9.8204, -5.4696, 2.7638], [-6.6156, -1.8053, 0.4011], [-9.9285, -1.7997, 1.9399], [-6.5044, -12.7676, -0.3899], [-5.4569, -11.3634, -3.0499], [1.1327, -6.8836, 6.509], [-4.4242, -10.5536, -0.6407], [-15.3415, -11.3575, -4.1416], [-14.3173, -7.7345, -1.7494], [-8.7633, -6.8778, 5.4041], [-14.3042, -10.5388, -1.7404], [-4.4374, -7.7234, -0.6392], [-3.2381, -12.7753, -1.9821], [-13.232, -9.1438, -4.3796], [-3.3601, -9.1291, -2.7976], [-6.5057, -5.4769, -5.1688], [1.1256, -11.3711, 1.7411], [-5.4424, -6.8792, -7.8033], [2.1654, -10.5428, 4.128], [-8.7387, -11.3692, 0.6566], [-7.7088, -7.7078, 3.026], [-15.3117, -6.8657, -8.8998], [-7.7052, -10.5408, 3.0467], [2.1561, -7.7127, 4.1245], [-16.3853, -5.4786, -6.7457], [-6.6399, -9.1448, 0.4309], [-9.9327, -9.1276, 1.988], [-7.3862, -5.4888, -2.6646], [-10.7002, -5.507, -4.4612], [-12.3209, -1.7315, -2.1093], [-8.9467, -1.7842, -0.2741], [-14.0272, -5.4811, -2.6292], [-4.1389, -5.4748, -4.5017], [-5.7141, -1.8175, -2.1104], [-2.4246, -1.8257, -0.279], [-0.8562, -5.4851, 2.0927], [-4.1603, -5.4807, 0.2773], [-12.3079, -9.1276, -6.8755], [-9.0002, -9.143, -5.0513], [-0.8489, -5.4732, 6.8821], [-4.1476, -5.4777, 5.0315], [-12.3177, -9.1291, -2.1297], [-9.0037, -9.1385, -0.2556], [-0.8492, -12.7895, 2.1223], [-4.1424, -12.782, 0.2811], [-5.7277, -9.1354, 2.701], [-2.4434, -9.1399, 4.5307], [-7.4634, -5.4657, 2.0807], [-10.7909, -5.5088, 0.1445], [-5.7089, -9.1396, -6.9492], [-15.6039, -9.1257, -5.0594], [-7.4528, -5.4563, 6.8813], [2.4323, -5.471, 5.0131], [-5.7228, -9.1385, -2.129], [-2.4573, -9.145, -0.2463], [-7.4206, -12.7747, 2.1496], [-10.7225, -12.7746, 0.2613], [0.8552, -9.1342, 2.6455], [-9.0385, -9.1163, 4.4914]]}}}}, "for reference, copper's vacancy, calculated alike": {"migration barrier, eV": {"r²SCAN": 0.81, "PBEsol": 0.82, "RPBE": 0.69}, "activation energy, with its formation, eV": {"r²SCAN": 1.96, "PBEsol": 2.07, "RPBE": 1.68}}, "run_times": ["r²SCAN relaxation of the crystal, and its stresses in each functional, in our DFT code (16 atoms): 195 s on 16 vCPUs (AMD EPYC).", "r²SCAN relaxation in our DFT code (128 atoms): 8 s on one H200.", "r²SCAN single point, with a search for lower electronic states, in our DFT code (128 atoms): 19 s on one H200.", "PBEsol single point, with a search for lower electronic states, in our DFT code (128 atoms): 12 s on one H200.", "RPBE single point, with a search for lower electronic states, in our DFT code (128 atoms): 12 s on one H200.", "r²SCAN vibrations in our DFT code, 2 runs (128 atoms): 22 to 23 s each on one H200.", "search for forms and paths on a learned potential (127 atoms): 1,304 s on 16 vCPUs (Intel Xeon).", "r²SCAN single points on proposed structures in our DFT code, 3 runs (127 atoms): 128 to 484 s each on 16 vCPUs (AMD EPYC, Intel Xeon).", "r²SCAN relaxation in our DFT code, 2 runs (127 atoms): 37 to 62 s each on 16 vCPUs (AMD EPYC, Intel Xeon).", "r²SCAN climbing-image elastic band in our DFT code, 4 runs (127 atoms): 211 to 972 s each on 16 vCPUs (AMD EPYC, Intel Xeon).", "r²SCAN single point, with a search for lower electronic states, in our DFT code, 6 runs (127 atoms): 257 to 1,229 s each on 16 vCPUs (AMD EPYC, Intel Xeon).", "PBEsol single point, with a search for lower electronic states, in our DFT code, 6 runs (127 atoms): 99 to 505 s each on 16 vCPUs (AMD EPYC, Intel Xeon).", "RPBE single point, with a search for lower electronic states, in our DFT code, 6 runs (127 atoms): 99 to 551 s each on 16 vCPUs (AMD EPYC, Intel Xeon).", "r²SCAN vibrations, for some of the atoms, in our DFT code, 5 runs (127 atoms): 2,437 to 7,875 s each on 16 vCPUs (AMD EPYC, Intel Xeon).", "r²SCAN vibrations, for some of the atoms, in our DFT code, 24 runs (127 atoms): 97 to 132 s each on one H100."]}